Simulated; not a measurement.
{"formula": "Pt2P", "space_group": "Cmc2_1", "property": "Bader charges", "method": {"name": "r²SCAN, with Bader's analysis of the density", "program": "our DFT code", "known_error": "In our tests on over 100 crystals, our DFT code's and VASP's mean charges of an element differed by 0.01 e in the median, and by about 0.3 e at most, in perchlorates, where our DFT code's match a calculation with all the electrons."}, "notes": ["Sites are numbered by element in the order of the structure's list, and are given only where an element's atoms differ by 0.05 e or more.", "A Bader charge is not an oxidation state: in a salt it's usually smaller, and in an alloy it also counts how the atoms share the space.", "Our own script averages the atoms' charges, and gives any maximum of the density on a bond between two like atoms of a non-metal or metalloid to those atoms.", "Electrons between the atoms, as in an electride, count as an atom's unless the density has a maximum there.", "The values leave out spin–orbit coupling."], "caution": "The crystal's structure or ground state is in some doubt; see the notes after the results.", "structure": {"cell": {"a": 3.523, "b": 17.95, "c": 5.838}, "sites": [["Pt", "4a", 0, 0.0382, 0], ["Pt", "4a", 0, 0.1889, 0.4973], ["Pt", "4a", 0, 0.3392, 0.5772], ["Pt", "4a", 0, 0.4172, 0.1413], ["P", "4a", 0, 0.228, 0.8734], ["P", "4a", 0, 0.455, 0.7721]], "relaxed_in": "r²SCAN", "starting_structure": "a guess, made by putting other elements into a known structure and scaling its cell"}, "values": {"mean_charges_e": {"Pt": -0.16, "P": 0.32}, "charges_of_unlike_sites_e": {"Pt1": -0.1, "Pt2": -0.17, "Pt3": -0.17, "Pt4": -0.2}, "mean_basin_volumes_Å3": {"Pt": 17.0, "P": 12.1}}, "ground_state": {"method": "r²SCAN", "program": "our DFT code", "energy_above_hull_meV_per_atom": 131, "magnetic_order": "none"}, "notes_on_the_results": {"notes": ["The remaining notes are on the crystal's structure and ground state.", "The crystal's relaxation moved far from the starting structure.", "Started from a learned potential's guess instead, DFT relaxes the crystal into another form, with space group Cmc2_1 and 16.18 Å³ per atom, which is 71 meV per atom lower, and which the energy above the hull doesn't count."]}, "run_times": {"this_property": ["Our DFT code, r²SCAN single point with Bader charges (12 atoms, 480 k-points): 74 s on 4 vCPUs (AMD EPYC)."]}}